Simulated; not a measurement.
{"material": "amorphous Sb₂₀As₁₃Se₆₇", "family": "chalcogenide glasses", "design": {"Ge": 0, "As": 13, "Sb": 20, "Si": 0, "Ga": 0, "chalcogens": {"Se": 100}}, "nominal_atomic_percent": {"Sb": 20, "As": 13, "Se": 67.0}, "method": "One small cell of this glass. Two learned potentials were used, both NEPs fitted to r²SCAN-D3. The second is the first, fitted further with 1,739 structures of Sb with S, Se or Te. The second quenched this cell from the melt, at the density of its own larger glasses. The first's quench, which is also among the runs, only gave the glass's own record its density. r²SCAN-D3 in the DFT code relaxed the atoms without spin, with the volume held, and HSE06 was run on the result. A gap lies between a cell's highest filled and lowest empty levels at Γ. The gap without tail states leaves about four orbitals per hundred atoms out of each band. The formation energy is from the elements' crystals, with no correction. The quench is many orders of magnitude faster than any real melt's, and the glass has no hydrogen or pores, so a deposited film may be denser or lighter. This composition may crystallise or unmix when it is really melted. The potentials' structures are approximate, which can leave the gaps a little too narrow, and the second's haven't been compared with measurements. No glass with Sb and without Ge was compared with measurements.", "check_against_measurements": "None of these values has been checked against measurements.", "atoms_in_the_cell": {"As": 10, "Sb": 16, "Se": 53}, "shows_crystalline_order": false, "formation_energy_ev_per_atom": -0.101, "r2scan_gap_ev": null, "r2scan_gap_without_tail_states_ev": 1.642, "hse06_gap_ev": null, "hse06_gap_without_tail_states_ev": 2.114, "relaxation": {"converged": true, "largest_force_left_ev_per_angstrom": 0.03}, "structure_from_the_learned_potential": {"cubic_cell_side_angstrom": 13.349, "positions_angstrom": {"As": [[12.459, 7.827, 2.592], [6.925, 2.124, 11.545], [9.402, 5.731, 2.861], [1.813, 5.361, 11.339], [5.233, 3.936, 5.409], [10.541, 1.906, 9.007], [0.066, 2.656, 4.921], [4.894, 8.037, 6.596], [7.658, 1.361, 4.157], [7.914, 0.256, 0.787]], "Sb": [[1.377, 5.466, 7.535], [10.516, 11.582, 8.893], [2.963, 0.728, 7.649], [2.286, 3.063, 2.063], [0.643, 12.986, 2.03], [4.48, 10.745, 9.579], [8.618, 9.005, 11.293], [8.657, 10.394, 5.792], [6.041, 4.58, 0.865], [0.682, 10.411, 8.75], [11.868, 10.196, 13.334], [7.138, 0.409, 8.277], [7.707, 8.932, 2.134], [1.727, 13.096, 11.271], [5.461, 6.896, 11.539], [5.3, 11.429, 3.867]], "Se": [[6.498, 13.189, 12.223], [2.496, 6.464, 4.141], [1.046, 3.016, 10.924], [12.503, 12.726, 13.222], [11.199, 5.216, 4.421], [0.39, 6.44, 9.739], [0.194, 12.977, 9.108], [3.958, 8.221, 8.807], [12.634, 10.453, 6.41], [5.433, 4.414, 9.046], [0.103, 3.208, 7.421], [6.306, 5.386, 7.133], [8.297, 11.217, 3.298], [10.079, 5.388, 6.46], [2.722, 8.376, 5.496], [7.633, 5.839, 12.545], [10.684, 7.029, 1.166], [9.869, 1.773, 3.188], [1.99, 10.684, 2.071], [11.082, 13.193, 3.856], [8.445, 7.497, 4.166], [8.378, 2.684, 8.249], [2.436, 10.507, 11.223], [2.797, 0.731, 1.032], [4.729, 5.778, 3.842], [12.606, 0.447, 5.59], [9.366, 10.834, 12.964], [4.224, 6.44, 0.417], [8.47, 2.486, 0.041], [10.612, 7.507, 7.327], [8.987, 12.914, 6.605], [9.885, 0.173, 10.539], [6.129, 1.033, 2.254], [8.188, 10.339, 9.115], [12.585, 8.106, 6.146], [6.034, 10.478, 6.277], [13.095, 2.709, 2.223], [4.0, 0.507, 10.048], [7.355, 3.727, 4.259], [10.771, 3.735, 10.614], [3.062, 11.389, 7.378], [5.327, 0.982, 6.446], [0.395, 5.666, 13.303], [0.885, 7.842, 0.835], [11.718, 10.101, 2.654], [12.357, 2.851, 12.083], [4.9, 3.106, 12.385], [11.822, 9.701, 10.286], [5.188, 9.117, 2.73], [2.606, 11.462, 4.206], [2.453, 2.316, 4.592], [3.181, 3.821, 8.635], [6.117, 9.382, 12.098]]}}, "structure_relaxed_by_dft": {"cubic_cell_side_angstrom": 13.349, "positions_angstrom": {"As": [[12.645, 7.868, 2.668], [6.464, 1.913, 11.477], [9.309, 5.909, 2.773], [1.766, 5.34, 11.626], [5.662, 3.952, 5.883], [10.459, 1.771, 9.019], [0.253, 3.059, 5.082], [4.729, 7.987, 6.179], [7.722, 1.438, 4.168], [7.652, 0.297, 0.824]], "Sb": [[1.535, 5.707, 7.787], [10.553, 11.623, 8.961], [2.988, 0.624, 7.515], [2.247, 2.971, 2.011], [0.676, 13.0, 2.077], [4.381, 10.685, 9.278], [8.639, 9.012, 11.329], [8.525, 10.091, 5.76], [6.323, 4.586, 0.807], [0.557, 10.294, 8.755], [11.809, 10.2, 0.074], [7.155, 0.199, 8.333], [7.848, 9.166, 1.972], [1.769, 13.012, 11.305], [5.231, 6.949, 11.859], [5.26, 11.666, 3.805]], "Se": [[6.051, 13.088, 12.437], [2.653, 5.76, 4.657], [0.918, 3.049, 11.251], [12.574, 12.684, 13.225], [11.149, 5.306, 4.264], [0.477, 6.549, 10.016], [0.222, 12.911, 9.176], [3.948, 8.151, 8.48], [12.474, 10.407, 6.433], [5.482, 4.685, 9.326], [0.442, 3.315, 7.586], [6.541, 5.617, 7.41], [8.474, 11.266, 3.413], [10.535, 5.249, 6.498], [2.783, 8.216, 4.686], [7.573, 5.836, 12.2], [10.816, 6.953, 1.229], [9.729, 1.763, 2.824], [2.168, 10.663, 1.73], [11.169, 0.218, 3.886], [7.959, 7.497, 4.07], [8.374, 2.472, 8.0], [2.509, 10.455, 11.158], [2.852, 0.632, 1.046], [4.832, 5.197, 3.988], [12.076, 1.251, 5.767], [9.279, 10.943, 12.989], [4.699, 6.633, 1.031], [8.344, 2.316, 13.019], [10.622, 7.438, 7.305], [8.838, 12.644, 6.532], [9.647, 0.123, 10.595], [6.041, 1.209, 2.403], [8.27, 10.299, 9.113], [12.778, 8.092, 6.438], [5.825, 10.234, 6.124], [13.126, 2.447, 2.018], [3.989, 0.463, 9.922], [7.677, 3.802, 4.578], [10.615, 3.743, 10.397], [2.837, 11.346, 7.202], [5.39, 0.691, 6.407], [0.29, 5.738, 0.115], [1.023, 7.945, 0.91], [11.844, 10.106, 2.786], [12.076, 2.997, 12.087], [4.734, 3.285, 12.509], [11.785, 9.764, 10.383], [5.37, 9.905, 1.946], [2.636, 11.116, 4.021], [2.443, 2.172, 4.598], [3.364, 3.956, 8.603], [6.107, 9.428, 11.855]]}}, "notes_on_the_results": {"why_null": "Values of r2scan_gap_ev and hse06_gap_ev that aren't known to be sound are left out."}, "run_times": ["the first learned potential's quench at 0.5 K/ps in LAMMPS, 4 melts to a run, 4 runs (400 atoms): 6,451 to 6,506 s each on 4 vCPUs (AMD EPYC).", "the second learned potential's quench at 0.5 K/ps in LAMMPS, 16 melts to a run: 7,286 s on 16 vCPUs (AMD EPYC).", "the second learned potential's quench of small cells in LAMMPS, 6 cells to a run: 143 s on 8 vCPUs (AMD EPYC).", "r²SCAN-D3 relaxation of the atoms in the DFT code, 6 cells to a run: 703 s on 16 vCPUs (Intel Xeon).", "HSE06 single point, 6 cells to a run: 178 s on 16 vCPUs (AMD EPYC).", "r²SCAN-D3 single point, 6 cells to a run: 116 s on 16 vCPUs (Intel Xeon)."]}